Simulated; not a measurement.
{"material": "Pbca ZnSb(001) on P2₁/c Ba₂TiO₄(001)", "family": "junctions of semiconductors and insulators", "design": {"substrate": "Ba2TiO4", "film": "ZnSb", "fit": 1}, "method": "One abrupt interface between two stoichiometric slabs in vacuum, at 0 K, with the film strained to the substrate. Indices are on the axes of each space group's standard setting. Each crystal was relaxed beforehand in r²SCAN+rVV10 in VASP. The learned potential PET-MAD ranked its faces and endings, and with D3 chose the arrangement, and but for magnetic metals and some other magnets set the film's thinning and inner displacements and each slab's far face, which DFT holds as they are. r²SCAN+rVV10 in our DFT code (PAW, 480 eV, dipole correction) relaxed up to 6 Å on each side of the interface, and the same atoms of each slab alone, for up to three pairs of endings. The values are those of the pair with the highest work of separation less the cost of its two cuts, which is the potential's less what the bare slabs gain in DFT. Band edges are those of the unstrained bulk crystals in HSE06, plus any spin–orbit shift, lined up by the atoms' potentials in each slab's middle, and followed to the interface along any field there. The spin–orbit shifts of Ba₂TiO₄ and ZnSb are from r²SCAN in VASP.", "check_against_measurements": {"summary": "The valence offsets were compared with published measurements on 103 pairs, whatever face was measured, and the conduction offsets on 40, many of them derived from measured gaps. They were 0.91 and 0.93 eV off (root mean square). Half of the valence offsets were within 0.38 eV, but 19 missed by over 1 eV, and the worst by 3.9 eV. Sorted afterwards, those with a face that is said to be made neutral by a partly filled plane, or with a warning of a field, did no better than predicting no change, and those with a gap of over 6 eV were about 1.2 eV off. The work and the dipole are unchecked. About a fifth of the library was added after this comparison: most of its magnets, ordered alloys and semimetals, every crystal of over 24 atoms, and those with Pr, Nd or a noble gas.", "properties": {"valence offset": {"bar": "missed, with a mean error in a change of 0.92 eV, against a bar of 0.35 and 1.76 for predicting no change", "least_change_taken_as_resolved": "0.95 eV"}, "conduction offset": {"bar": "missed, with a mean error in a change of 0.70 eV, against a bar of 0.35 and 1.42 for predicting no change", "least_change_taken_as_resolved": "0.95 eV"}}}, "warnings": ["Only those faces of Ba₂TiO₄ that have small cells were tried, so it may have one of lower energy.", "Nothing tests how far the two crystals would react in time, or whether this interface could be grown. Other faces, endings or oxygen contents can give very different values."], "caution": "Some of these results are doubtful; see the notes after them.", "substrate": {"formula": "Ba2TiO4", "space_group": "P2_1/c", "lattice_lengths_A": [6.095, 7.654, 11.82], "face": "(001)", "cells_in_the_ending": 1, "outer_planes_before_relaxing": "BaO, O at 0.6 Å, BaTiO₂ at 1.3 Å, BaTiO₂ at 2.9 Å", "on_the_relaxed_bare_face": "each element's outermost atom lies at a depth of 0.0 Å for Ba, 0.4 Å for O and 1.1 Å for Ti", "hse06_gap_eV": 5.76, "r2scan_rvv10_gap_without_spin_orbit_coupling_eV": 4.77, "spin_orbit_coupling_included": true, "bare_ionisation_energy_eV": 5.33, "bare_electron_affinity_eV": -0.44}, "film": {"formula": "ZnSb", "space_group": "Pbca", "lattice_lengths_A": [6.194, 7.691, 8.097], "face": "(001)", "cells_in_the_ending": 1, "outer_planes_before_relaxing": "Zn₂Sb₂, Zn₂Sb₂ at 2.0 Å", "on_the_relaxed_bare_face": "each element's outermost atom lies at a depth of 0.0 Å for Sb and 0.9 Å for Zn", "note": "The lattice lengths are the unstrained crystal's, and the bare levels the strained film's.", "hse06_gap_eV": 0.57, "r2scan_rvv10_gap_without_spin_orbit_coupling_eV": 0.43, "spin_orbit_coupling_included": true, "bare_ionisation_energy_eV": 4.52, "bare_electron_affinity_eV": 3.95}, "fit": "1 cell of ZnSb(001) on 1 of Ba₂TiO₄(001), with [100] along [100], in 46.7 Å² and 104 atoms; the film is strained by −0.5% and −1.6% in the plane and +0.8% along its normal", "values": {"valence_offset_eV": 4.1, "conduction_offset_eV": -1.09, "work_of_separation_J_per_m2": 0.72, "shortest_distance_across_A": 2.0, "interface_dipole_eV": 3.29, "alignment": "straddling (type I), with the lower conduction edge in ZnSb and the higher valence edge in ZnSb"}, "standard_errors": {}, "definitions": {"valence_offset_eV": "The film's valence edge less the substrate's.", "conduction_offset_eV": "The film's conduction edge less the substrate's.", "work_of_separation_J_per_m2": "The energy to part the interface into two relaxed slabs, with the film still strained.", "shortest_distance_across_A": "The shortest distance between an atom of the substrate and one of the film.", "interface_dipole_eV": "How far joining raises the film's levels against the substrate's, from where a common vacuum level puts them."}, "search": ["the learned potential PET-MAD, with D3's dispersion, relaxed 32 placings, and has a work of separation of 0.78 J/m² for this one", "Ba₂TiO₄ ends, before relaxing and in one cell of its face, in BaO, O at 0.6 Å, BaTiO₂ at 1.3 Å, BaTiO₂ at 2.9 Å", "ZnSb ends, before relaxing and in one cell of its face, in Zn₂Sb₂, Zn₂Sb₂ at 2.0 Å"], "other_endings": [], "bonding": "shortest distance across 2.00 Å (Zn–O, the film's atom first); contacts within 1.17 times their covalent radii and 0.7 Å of both atoms' shortest: Zn–O 6.4 per nm² at 2.00–2.04 Å, Sb–Ti 2.1 per nm² at 3.31 Å, Sb–Ba 10.7 per nm² at 3.46–4.11 Å, Zn–Ba 6.4 per nm² at 3.70–3.93 Å", "structure": {"cell_A": [[6.096, 0.0, 0.0], [0.0, 7.654, 0.0], [0.0, 0.0, 57.6]], "symbols": "Ba O O Ti Ba O O O O Ba Ti O O Ba Ba O O Ti Ba O O O O Ba Ti O O Ba Ba O O Ti Ba O O O O Ba Ti O O Ba Ba O O Ti Ba O O O O Ba Ti O O Ba Zn Zn Sb Sb Sb Sb Zn Zn Zn Zn Sb Sb Sb Sb Zn Zn Zn Zn Sb Sb Sb Sb Zn Zn Zn Zn Sb Sb Sb Sb Zn Zn Zn Zn Sb Sb Sb Sb Zn Zn Zn Zn Sb Sb Sb Sb Zn Zn", "substrate_atoms": 56, "positions_from_the_learned_potential_A": [[0.07, 3.53, 6.8], [4.51, 1.7, 7.2], [1.51, 1.34, 7.32], [2.96, 2.2, 7.94], [2.85, 6.55, 8.01], [5.45, 5.92, 7.88], [2.6, 4.0, 7.81], [0.0, 3.62, 9.48], [3.13, 1.5, 9.63], [5.88, 1.07, 9.47], [5.78, 5.39, 9.56], [1.18, 6.27, 10.13], [4.34, 5.86, 10.59], [2.5, 3.82, 10.86], [2.73, 0.0, 11.93], [0.94, 2.03, 12.05], [4.09, 2.49, 12.56], [5.62, 1.69, 13.15], [5.46, 5.03, 13.22], [2.04, 5.21, 13.24], [5.35, 7.57, 13.3], [2.63, 0.08, 14.72], [5.93, 2.44, 14.78], [2.52, 2.62, 14.8], [2.35, 5.97, 14.88], [3.88, 5.17, 15.47], [0.94, 5.62, 15.97], [5.24, 7.65, 16.09], [5.47, 3.82, 17.17], [3.67, 1.79, 17.29], [0.73, 1.34, 17.8], [2.26, 2.14, 18.38], [2.1, 6.45, 18.46], [4.78, 6.27, 18.48], [1.98, 3.91, 18.54], [5.36, 3.74, 19.96], [2.57, 1.38, 20.02], [5.25, 1.21, 20.04], [5.08, 5.51, 20.12], [0.52, 6.31, 20.7], [3.67, 5.86, 21.21], [1.88, 3.83, 21.33], [2.09, 0.0, 22.43], [0.27, 2.04, 22.72], [3.46, 2.47, 23.15], [4.94, 1.64, 23.77], [4.93, 5.05, 23.5], [1.57, 5.26, 23.63], [4.56, 7.55, 23.92], [1.5, 7.62, 25.22], [5.23, 2.3, 25.49], [1.87, 2.57, 25.33], [1.79, 5.84, 25.34], [3.45, 5.05, 25.66], [0.28, 5.03, 26.06], [5.21, 7.44, 26.76], [4.74, 1.35, 49.88], [1.29, 5.18, 49.88], [5.38, 6.71, 50.8], [0.65, 2.88, 50.8], [3.67, 5.61, 48.85], [2.36, 1.78, 48.85], [5.16, 3.5, 48.61], [0.87, 7.33, 48.61], [1.8, 3.24, 46.73], [4.24, 7.07, 46.73], [0.59, 5.61, 46.57], [5.44, 1.78, 46.57], [2.36, 6.87, 44.78], [3.68, 3.04, 44.78], [1.25, 1.61, 44.66], [4.78, 5.43, 44.66], [4.3, 1.61, 42.63], [1.73, 5.43, 42.63], [5.41, 6.87, 42.51], [0.63, 3.04, 42.51], [3.67, 5.63, 40.7], [2.36, 1.8, 40.7], [4.79, 3.24, 40.58], [1.25, 7.07, 40.58], [1.74, 3.24, 38.55], [4.3, 7.07, 38.55], [0.62, 5.63, 38.43], [5.41, 1.8, 38.43], [2.36, 6.87, 36.62], [3.68, 3.04, 36.62], [1.25, 1.61, 36.5], [4.78, 5.43, 36.5], [4.3, 1.61, 34.46], [1.73, 5.43, 34.47], [5.41, 6.87, 34.35], [0.63, 3.04, 34.34], [3.65, 5.62, 32.56], [2.38, 1.79, 32.54], [4.79, 3.22, 32.4], [1.26, 7.06, 32.4], [1.45, 3.47, 30.71], [4.12, 6.98, 30.3], [0.4, 5.79, 30.28], [5.32, 1.78, 30.16], [2.24, 6.8, 28.46], [3.54, 3.5, 28.81], [1.69, 1.58, 28.97], [4.83, 3.93, 26.62]], "relaxed_positions_A": [[0.07, 3.53, 6.8], [4.51, 1.7, 7.2], [1.51, 1.34, 7.32], [2.96, 2.2, 7.94], [2.85, 6.55, 8.01], [5.45, 5.92, 7.88], [2.6, 4.0, 7.81], [0.0, 3.62, 9.48], [3.13, 1.5, 9.63], [5.88, 1.07, 9.47], [5.78, 5.39, 9.56], [1.18, 6.27, 10.13], [4.34, 5.86, 10.59], [2.5, 3.82, 10.86], [2.73, 0.0, 11.93], [0.94, 2.03, 12.05], [4.09, 2.49, 12.56], [5.62, 1.69, 13.15], [5.46, 5.03, 13.22], [2.04, 5.21, 13.24], [5.35, 7.57, 13.3], [2.63, 0.08, 14.72], [5.93, 2.44, 14.78], [2.52, 2.62, 14.8], [2.35, 5.97, 14.88], [3.88, 5.17, 15.47], [0.94, 5.62, 15.97], [5.24, 7.65, 16.09], [5.47, 3.82, 17.17], [3.67, 1.79, 17.29], [0.73, 1.34, 17.8], [2.26, 2.14, 18.38], [2.1, 6.45, 18.46], [4.78, 6.27, 18.48], [1.98, 3.91, 18.54], [5.36, 3.74, 19.96], [2.57, 1.38, 20.02], [5.25, 1.21, 20.04], [5.08, 5.51, 20.12], [0.52, 6.31, 20.7], [3.67, 5.86, 21.21], [1.88, 3.83, 21.33], [2.08, -0.0, 22.46], [0.24, 2.02, 22.63], [3.45, 2.45, 23.14], [4.95, 1.63, 23.74], [4.93, 5.03, 23.53], [1.59, 5.23, 23.62], [4.58, 7.54, 23.89], [1.53, 7.61, 25.15], [5.25, 2.29, 25.45], [1.89, 2.56, 25.37], [1.79, 5.83, 25.33], [3.47, 5.06, 25.65], [0.27, 5.02, 26.02], [5.16, 7.4, 26.72], [4.74, 1.42, 49.88], [1.29, 5.24, 49.88], [5.38, 6.78, 50.81], [0.65, 2.94, 50.8], [3.67, 5.67, 48.85], [2.36, 1.85, 48.85], [5.16, 3.56, 48.61], [0.87, 7.39, 48.61], [1.8, 3.31, 46.73], [4.24, 7.13, 46.73], [0.59, 5.67, 46.57], [5.44, 1.85, 46.57], [2.36, 6.94, 44.79], [3.68, 3.11, 44.78], [1.25, 1.68, 44.67], [4.78, 5.5, 44.66], [4.3, 1.68, 42.63], [1.73, 5.5, 42.63], [5.41, 6.94, 42.51], [0.63, 3.11, 42.51], [3.67, 5.7, 40.71], [2.36, 1.87, 40.7], [4.79, 3.31, 40.58], [1.25, 7.13, 40.58], [1.74, 3.31, 38.55], [4.3, 7.13, 38.55], [0.62, 5.69, 38.43], [5.41, 1.87, 38.43], [2.36, 6.94, 36.62], [3.68, 3.11, 36.62], [1.25, 1.68, 36.5], [4.78, 5.5, 36.5], [4.3, 1.68, 34.47], [1.73, 5.5, 34.47], [5.41, 6.94, 34.35], [0.63, 3.11, 34.35], [3.67, 5.65, 32.56], [2.37, 1.83, 32.55], [4.79, 3.25, 32.41], [1.26, 7.1, 32.41], [1.37, 3.5, 30.74], [4.11, 6.99, 30.28], [0.4, 5.85, 30.29], [5.28, 1.82, 30.17], [2.22, 6.87, 28.44], [3.55, 3.59, 28.85], [1.66, 1.67, 28.96], [4.83, 3.9, 26.63]], "largest_force_eV_per_A": 0.048}, "notes_on_the_results": {"warnings": ["The joined cell has rearranged, moving an atom of Zn in ZnSb by 2.3 Å, and another search could end elsewhere.", "The crystals have begun to react or mix, and the values include that. These atoms have lost at least half of their shortest bonds to their own crystal, and are bonded to the other: 1 Zn of ZnSb (from Sb to O).", "The comparison with measurements had no search of the whole zone, and took every spin–orbit shift from r²SCAN, so it doesn't test how the edges of ZnSb are found here."]}, "run_times": ["structure search with the learned potential PET-MAD and D3 (104 atoms): 249 s on 16 vCPUs (AMD EPYC).", "r²SCAN+rVV10 potentials and edges of a bulk crystal in our DFT code, 2 runs (16 to 28 atoms): 7 to 15 s each on 16 vCPUs (AMD EPYC).", "HSE06 band edges of a bulk crystal in our DFT code (28 atoms): 9 s on 60 vCPUs (AMD EPYC).", "HSE06 band edges of a bulk crystal in our DFT code (16 atoms): 23 s on 16 vCPUs (AMD EPYC).", "r²SCAN+rVV10 relaxation of a slab in our DFT code, 3 runs (48 to 104 atoms): 37 to 491 s each on 16 vCPUs (AMD EPYC).", "r²SCAN+rVV10 single point of a slab in our DFT code, 3 runs (48 to 104 atoms): 62 to 293 s each on 16 vCPUs (AMD EPYC, Intel Xeon).", "HSE06 band edges of Ba₂TiO₄, at listed points and over the zone, in our DFT code (28 atoms): 31 s on 16 vCPUs (AMD EPYC).", "HSE06 band edges of ZnSb, at listed points and over the zone, in our DFT code (16 atoms): 21 s on 16 vCPUs (AMD EPYC)."]}